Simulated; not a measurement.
{"property": "segregation of a dopant, solute or vacancy to a planar fault", "host": "MoSi2", "host_structure": "C11b", "fault": "stacking fault on (1 1 0), with a shift of 1/4[1 -1 1]", "guest": "Cu on a site of Mo", "series": ["Guests on sites of Mo at the stacking fault on (1 1 0), with a shift of 1/4[1 -1 1] in C11b MoSi2"], "definition": "A segregation energy is that of the cell with the guest at a site, less that with it at the reference, 12.4 Å from the fault's middle. A negative one means that the fault binds the guest.", "method": "r²SCAN, with plane waves and PAW, in a fixed periodic cell of 132 sites, in which the faults lie 25 Å apart and the guest 9.0 Å from its images. The learned potential PET-MAD, which knows no charge, relaxed 15 starts, with the guest or its neighbours pushed off each site. r²SCAN relaxed every atom, from each ideal site, keeping each start's symmetry. The plane waves faded out smoothly about a cutoff of 450 eV, with Gaussian smearing of 0.2 eV, and energies are taken to zero width. It was relaxed on 3×3×1 k-points, and its energy is on 8×8×2. The DFT code's search for lower electronic states ran on each final structure, on the coarser mesh, and included magnetic ones. PBEsol and RPBE repeated the main sites as single points on r²SCAN's structures, at 360 and 360 eV. The structures were scaled by 0.998 for PBEsol and 1.010 for RPBE, which brings the pure host to that functional's own volume. There is no spin–orbit coupling, and no vibration or temperature. Neighbours are listed out to 3.14 Å, or to 1.22 times the nearest one's distance if that is more.", "known_errors": "These segregation energies haven't been checked against measurements. Wider or longer cells, or denser k-meshes, moved the energies of ten substitutional solutes in nonmagnetic elemental metals by 0.005 eV (5%) on average, and at most by 0.02. Larger cells weren't tried in compounds. A search with three times the starts and no symmetry changed one of 13 cases drawn at random, none of them an interstitial, by over 0.01 eV. That was Ni in TiN, by 0.06, which can leave its site in several directions. A metal's expansion is an estimate, corrected by the finer mesh's stress and a guessed stiffness, and can differ by 0.05 Å from its relaxed structure's.", "segregation_energy_on_the_site_nearest_the_fault's_middle_eV": {"r2SCAN": 0.683, "PBEsol": 0.651, "RPBE": 0.616}, "agreement": "The methods agree on the sign. They span 0.067, or 10% of their mean size.", "lowest_site_near_the_fault": {"height_ang": -3.35, "segregation_energy_eV": {"r2SCAN": -0.183, "PBEsol": -0.149, "RPBE": -0.151}}, "sites": [{"height_ang": -1.1, "segregation_energy_eV": {"r2SCAN": 0.683, "PBEsol": 0.651, "RPBE": 0.616}, "r2SCAN": {"without_the_guest": {"neighbours_ang": "2 Si at 2.573, 4 Si at 2.595, 2 Si at 2.606, 2 Si at 2.630", "bader_charge_e": 0.14}, "neighbours_ang": "2 Si at 2.425, 1 Si at 2.591, 1 Si at 2.598, 2 Si at 2.607, 1 Si at 2.661, 1 Si at 2.672, 2 Si at 2.729, 2 Mo at 3.025", "move_off_the_site_ang": 0.24, "bader_charge_e": 0.0, "segregation_on_the_coarser_mesh_eV": 0.635}}, {"height_ang": -3.35, "segregation_energy_eV": {"r2SCAN": -0.183, "PBEsol": -0.149, "RPBE": -0.151}, "r2SCAN": {"without_the_guest": {"neighbours_ang": "2 Si at 2.596, 2 Si at 2.601, 2 Si at 2.607, 2 Si at 2.612, 2 Si at 2.623", "bader_charge_e": 0.16}, "neighbours_ang": "2 Si at 2.433, 2 Si at 2.603, 2 Si at 2.612, 2 Si at 2.655, 2 Si at 2.846, 2 Mo at 2.996", "move_off_the_site_ang": 0.3, "bader_charge_e": -0.04, "segregation_on_the_coarser_mesh_eV": -0.189}}, {"height_ang": -5.61, "segregation_energy_eV": {"r2SCAN": 0.031}, "r2SCAN": {"without_the_guest": {"neighbours_ang": "2 Si at 2.597, 4 Si at 2.603, 2 Si at 2.609, 2 Si at 2.624", "bader_charge_e": 0.16}, "neighbours_ang": "4 Si at 2.602, 2 Si at 2.606, 2 Si at 2.632, 2 Si at 2.662", "move_off_the_site_ang": 0.04, "bader_charge_e": 0.02, "segregation_on_the_coarser_mesh_eV": 0.029}}, {"height_ang": -10.15, "segregation_energy_eV": {"r2SCAN": 0.01}, "r2SCAN": {"without_the_guest": {"neighbours_ang": "8 Si at 2.604, 2 Si at 2.622", "bader_charge_e": 0.16}, "neighbours_ang": "4 Si at 2.605, 2 Si at 2.612, 2 Si at 2.620, 2 Si at 2.657", "move_off_the_site_ang": 0.01, "bader_charge_e": 0.02, "segregation_on_the_coarser_mesh_eV": 0.006}}, {"height_ang": -12.41, "role": "the reference", "stands_at_eV": 0.0, "r2SCAN": {"without_the_guest": {"neighbours_ang": "8 Si at 2.604, 2 Si at 2.622", "bader_charge_e": 0.16}, "neighbours_ang": "4 Si at 2.605, 4 Si at 2.616, 2 Si at 2.657", "move_off_the_site_ang": 0.0, "bader_charge_e": 0.02}}], "relaxation_volume_at_the_reference_from_the_cell's_pressure_r2SCAN_ang3": 0.0, "clean_fault_r2SCAN": {"energy_mJ_per_m2": 323, "expansion_along_the_normal_ang": -0.08, "volume_for_each_site_ang3": 13.32}, "perfect_crystal_r2SCAN": {"space_group": "I4/mmm (139)", "unstrained_cell_to_which_the_indices_refer": {"a_ang": 3.202, "b_ang": 3.202, "c_ang": 7.818, "alpha": 90.0, "beta": 90.0, "gamma": 90.0}, "bulk_modulus_at_fixed_shape_and_sites_GPa": 222}, "structures_r2SCAN": {"about": "The atoms are those nearest the guest, in Å from it, with z along the fault's normal.", "cell_ang": [[9.035, 0.0, 0.0], [4.496, 7.837, 0.0], [-2.259, 0.0, 24.824]], "at_a_height_of_-1.1_ang": ["Cu 0.000 0.000 0.000", "Si 1.125 0.653 -2.045", "Si -1.137 -0.651 -2.042", "Si 2.212 1.323 0.268", "Si -2.221 -1.320 0.268", "Si -0.027 -2.597 0.208", "Si 0.017 2.599 0.207", "Si 2.295 -1.325 0.243", "Si -2.308 1.325 0.243", "Si -0.015 -1.263 2.418", "Si 0.002 1.263 2.421", "Mo 1.142 -1.957 -2.001", "Mo -1.153 1.958 -2.000", "Mo 2.257 0.021 2.471", "Mo -2.271 -0.020 2.471", "Si 3.405 -0.650 -2.010", "Si 1.121 3.272 -2.026", "Si -1.133 -3.271 -2.025", "Si -3.417 0.651 -2.010", "Si 2.236 -2.593 2.461", "Si -2.250 2.594 2.461", "Si 2.261 2.599 2.464", "Si -2.273 -2.597 2.464", "Mo -0.006 0.000 -4.268", "Mo 3.371 1.954 -2.006", "Mo -3.382 -1.953 -2.007", "Mo -2.254 -3.917 0.230", "Mo -4.524 0.001 0.258", "Mo -0.020 3.893 2.450", "Mo 0.006 -3.894 2.451"], "at_the_reference": ["Cu 0.000 0.000 0.000", "Si -2.242 1.325 0.000", "Si 2.242 -1.325 0.000", "Si -0.034 2.604 0.000", "Si 0.034 -2.604 0.000", "Si -1.105 -0.640 2.284", "Si -1.105 -0.640 -2.283", "Si 1.105 0.640 2.283", "Si 1.105 0.640 -2.284", "Si -2.300 -1.332 0.000", "Si 2.300 1.332 0.000", "Mo -1.135 1.961 2.265", "Mo 1.135 -1.961 -2.265", "Mo -1.136 1.961 -2.265", "Mo 1.136 -1.961 2.265", "Si -3.394 0.648 2.271", "Si 1.127 3.267 2.271", "Si -3.394 0.649 -2.271", "Si 1.127 3.267 -2.271", "Si -1.127 -3.267 2.271", "Si 3.394 -0.649 2.271", "Si -1.127 -3.267 -2.271", "Si 3.394 -0.648 -2.271", "Mo -3.372 -1.953 2.256", "Mo -3.372 -1.953 -2.256", "Mo 3.372 1.953 2.256", "Mo 3.372 1.953 -2.256", "Mo 2.248 3.918 0.000", "Mo 4.517 0.000 0.000", "Mo 0.000 0.000 -4.533"]}, "run_times": ["r²SCAN relaxation of the perfect crystal, in the DFT code (3 atoms): 56 s on 8 vCPUs (AMD EPYC).", "a search of a boundary's structures on the learned potential PET-MAD (33 atoms): 34 s on 16 vCPUs (Intel Xeon).", "r²SCAN relaxation of a fault, with single points of it and of the perfect crystal, in the DFT code (33 atoms): 749 s on 16 vCPUs (AMD EPYC).", "a search of a guest's sites and forms on the learned potential PET-MAD (132 atoms): 48 s on 16 vCPUs (AMD EPYC).", "r²SCAN runs of the wide cell without a guest, in the DFT code, 2 runs (132 atoms): 148 to 306 s each on 16 vCPUs (AMD EPYC).", "r²SCAN relaxation and single point of a guest at one site, in the DFT code, 5 runs (132 atoms): 650 to 1,891 s each on 16 vCPUs (AMD EPYC, Intel Xeon).", "PBEsol search for the perfect crystal's volume, in the DFT code (3 atoms): 12 s on 8 vCPUs (AMD EPYC).", "PBEsol single points on r²SCAN's structures, in the DFT code, 3 runs (132 atoms): 191 to 643 s each on 16 vCPUs (AMD EPYC, Intel Xeon 6975P-C).", "RPBE search for the perfect crystal's volume, in the DFT code (3 atoms): 15 s on 8 vCPUs (AMD EPYC).", "RPBE single points on r²SCAN's structures, in the DFT code, 3 runs (132 atoms): 326 to 523 s each on 16 vCPUs (Intel Xeon, Intel Xeon 6975P-C)."]}